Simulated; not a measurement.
{"property": "nucleation of a metal on a surface: a small cluster, flat against heaped", "metal": "Zn", "atoms": 5, "substrate": "bare β-Mo₂N(001)", "series": ["Zn clusters on bare β-Mo₂N(001), by the number of atoms", "Clusters of 5 atoms on bare β-Mo₂N(001), by the metal", "Clusters of 5 Zn atoms, by the substrate"], "slab": "The slab was cut from the bulk crystal, with 4 atomic layers. The lowest 2 are held at the bulk's places. Its cell has 96 atoms. In r²SCAN+rVV10 this slab is slightly lower with weak magnetic moments, which may be an artefact of the functional.", "method": "Plane-wave PAW DFT, with a dipole correction, a 3×3 k-mesh and 0.15 eV of Gaussian smearing, from which the energies are extrapolated to none. PBEsol (cutoff 510 eV) chose the structures. r²SCAN+rVV10 (510 eV) and RPBE (510 eV) relaxed those again wherever they give a value, with no wider search. All are on r²SCAN+rVV10's lattice. In the DFT code each final energy had a search for lower electronic states with collinear spins, which doesn't try every magnetic order. There is no spin–orbit, zero-point or thermal term, and no vibrations were calculated. The free atom is in each method's lowest state, which needn't be the real atom's.", "search": "The learned potentials PET-MAD-S v1.6.0 and PET-OMat-S v1.0.0 (with D3) and a third one relaxed 486 random, grown and altered starts, and any that split or came within 4.3 Å of its periodic image was dropped. PBEsol at 450 eV on a 2×2 k-mesh shifted off Γ began to relax 17 of their low structures, and went on with 6, of which 2 had the full settings. A potential also chose some of the relaxations' steps, but every structure here ends on DFT's own forces (at most 0.06 eV/Å, or 0.08 in the other relaxed methods).", "definitions": "A cluster is heaped if an atom sits on top of others, or stands over 1.2 Å above one and clearly further from the slab, so an upright one counts. Any other is called flat, and can be tilted, puckered or even three-dimensional. Either may be a saddle. One under which a bond of the slab has parted counts apart, as reacted. Reactions, alloying and defects weren't searched for. But for their difference, the energies are of the lower of flat and heaped, and a positive binding is a gain.", "known_errors": "This method missed our own marks against measurements. In r²SCAN+rVV10, dimers' binding on metals had a median error of 47% (0.09 eV; always guessing the measured median gives 34%), too strong in 6 of 14, with the right sign in 10 of 11 changes over 0.1 eV. Lone atoms' binding, nearly all on metals, had a median error of 26% (0.53 eV; always guessing the measured median gives 15%), too strong in 21 of 26, with the right sign in 48 of 62 changes over 0.1 eV. Whether the flat cluster of six is the lower gave the observed wetting in 50 of 59 pairs, and wrongly said 'wets' in 9 and 'does not wet' in 0, while guessing that metals alone are wetted gets 50. No nitride, silica or passivated face was among these. A search of twice the effort from another seed, on 25 random pairs of this sort, ended over 0.1 eV lower for 8 of 129 structures and as much higher for 1 (by at most 1.2 eV, or 11% of that one's binding against free atoms). It found 6 forms that the first hadn't, and missed 3. With a denser mesh (and a metal one layer thicker) or a wider sheet, the binding per atom of 12 clusters of four against free atoms moved by at most 0.09 eV (2%). Heaped less flat moved by at most 0.11 eV (10% of its mean size), but for one case whose new search missed the lowest heap, by 2.0 eV.", "doubts": ["Some of these results are doubtful; see the notes after them."], "energies_eV": {"heaped less flat, for the whole cluster (positive if flat is lower)": {"PBEsol": 1.62, "r²SCAN+rVV10": 1.43, "RPBE": 1.15}, "binding per atom, against lone adatoms": {"PBEsol": 0.12, "r²SCAN+rVV10": 0.17, "RPBE": 0.14}, "binding of the last atom, against a lone adatom": {"PBEsol": 0.37, "r²SCAN+rVV10": 0.42, "RPBE": 0.35}, "energy per atom over the bulk metal": {"PBEsol": -0.32, "r²SCAN+rVV10": -0.28, "RPBE": -0.23}, "binding per atom, against free atoms": {"PBEsol": 1.9, "r²SCAN+rVV10": 1.97, "RPBE": 0.97}, "binding against two clusters, of 3 and 2 atoms": {"PBEsol": 1.26, "r²SCAN+rVV10": 1.21, "RPBE": 1.08}}, "agreement_on_the_sign": {"heaped less flat, for the whole cluster (positive if flat is lower)": "all 3 methods agree", "binding per atom, against lone adatoms": "all 3 methods agree"}, "structures_in_PBEsol": {"surface_cell_ang": [[12.01, 0.0], [0.0, 12.01]], "flat": {"shape": "planar", "raised_atoms": 0, "distances_between_neighbours_ang": [2.89, 2.89, 2.89, 2.89], "each_atom's_nearest_in_the_slab_ang": ["Mo 2.62, Mo 2.64, Mo 2.69, Mo 2.76", "Mo 2.62, Mo 2.64, Mo 2.69, Mo 2.76", "N 2.09", "Mo 2.62, Mo 2.64, Mo 2.69, Mo 2.76", "Mo 2.62, Mo 2.64, Mo 2.69, Mo 2.76"], "heights_over_the_clean_slab's_highest_atom_but_H_ang": [1.35, 1.35, 1.68, 1.35, 1.35], "largest_move_of_a_slab_atom_but_H_ang": 0.41, "bader_charge_e": -0.34, "atoms'_Hirshfeld_moments_muB": [0.0, 0.0, 0.0, 0.0, 0.0], "moment_of_the_cell_muB": 0.0, "work_function_eV": 4.14, "binding_within_the_cluster_lifted_off_and_frozen_eV": 0.9, "binding_of_that_frozen_cluster_to_the_slab_eV": 8.62, "distance_to_its_periodic_image_ang": 6.3, "atoms_from_its_middle_ang": ["Zn -0.03 2.87 -0.07", "Zn 2.87 -0.03 -0.07", "Zn 0.00 0.00 0.26", "Zn -2.87 0.03 -0.07", "Zn 0.03 -2.87 -0.07"], "nearest_slab_atoms_ang": ["N 0.00 0.00 -1.83", "Mo -1.59 -1.59 -1.67", "Mo 1.59 1.59 -1.67", "Mo -1.49 1.49 -1.78", "Mo 1.49 -1.49 -1.78", "Mo 1.48 -4.47 -1.69", "Mo 4.47 -1.48 -1.69", "Mo -4.47 1.48 -1.69", "Mo -1.48 4.47 -1.69", "Mo 1.46 4.49 -1.73", "Mo -1.46 -4.49 -1.73", "Mo 4.49 1.46 -1.73", "Mo -4.49 -1.46 -1.73", "N -3.07 3.07 -1.49", "N 3.07 -3.07 -1.49"]}, "heaped": {"shape": "three-dimensional", "raised_atoms": 1, "distances_between_neighbours_ang": [2.52, 2.52, 2.62, 2.62, 2.79, 2.79, 2.8, 2.8], "each_atom's_nearest_in_the_slab_ang": ["Mo 2.68, Mo 2.69, Mo 2.69, Mo 2.87", "N 2.11", "N 2.11", "Mo 2.68, Mo 2.69, Mo 2.69, Mo 2.87", "Mo 3.72"], "heights_over_the_clean_slab's_highest_atom_but_H_ang": [1.4, 1.72, 1.72, 1.4, 3.22], "largest_move_of_a_slab_atom_but_H_ang": 0.39, "bader_charge_e": -0.08, "atoms'_Hirshfeld_moments_muB": [0.0, 0.0, 0.0, 0.0, 0.0], "moment_of_the_cell_muB": 0.0, "work_function_eV": 4.36, "binding_within_the_cluster_lifted_off_and_frozen_eV": 1.4, "binding_of_that_frozen_cluster_to_the_slab_eV": 6.5, "distance_to_its_periodic_image_ang": 9.2, "atoms_from_its_middle_ang": ["Zn -1.34 -1.34 -0.49", "Zn 1.44 -1.43 -0.17", "Zn -1.44 1.44 -0.17", "Zn 1.34 1.34 -0.49", "Zn 0.00 0.00 1.33"], "nearest_slab_atoms_ang": ["N 1.53 -1.53 -2.28", "N -1.52 1.52 -2.28", "Mo 0.00 0.00 -2.39", "Mo 0.06 3.03 -2.14", "Mo -3.03 -0.06 -2.14", "Mo -0.06 -3.04 -2.14", "Mo 3.04 0.06 -2.14", "Mo -2.96 -2.97 -2.19", "Mo 2.97 2.96 -2.19", "Mo -2.99 2.99 -2.26", "Mo 2.99 -2.99 -2.26"]}}, "lone_adatom": {"binding_against_the_free_atom_eV": {"PBEsol": 1.78, "r²SCAN+rVV10": 1.8, "RPBE": 0.83}, "in_PBEsol": {"each_atom's_nearest_in_the_slab_ang": ["Mo 2.65, Mo 2.65, Mo 2.66, Mo 2.66"], "heights_over_the_clean_slab's_highest_atom_but_H_ang": [1.3], "largest_move_of_a_slab_atom_but_H_ang": 0.07, "bader_charge_e": -0.14, "atoms'_Hirshfeld_moments_muB": [0.0], "moment_of_the_cell_muB": 0.0, "work_function_eV": 4.04}}, "free_atom's_unpaired_electrons": {"PBEsol": 0.0, "r²SCAN+rVV10": 0.0, "RPBE": 0.0}, "bulk_metal_cohesive_energy_eV": {"PBEsol": 1.58, "r²SCAN+rVV10": 1.69, "RPBE": 0.74}, "clean_slab_in_PBEsol": {"work_function_eV": 3.91}, "other_runs": "Those of the lone adatom, the clean slab and the other references are in this pair's record of two atoms, and each smaller cluster's in its own.", "notes_on_the_results": {"doubts": ["The clean slab is magnetic in r²SCAN+rVV10, which may be an artefact, and the energies there include whatever of that magnetism the metal quenches."]}, "run_times": ["relaxations with a learned potential, and not DFT, 5 runs (101 atoms): 1 to 16 s each on one shared H100.", "search for a cluster's structures on the learned potential PET-MAD-S v1.6.0 (101 atoms): 921 s on 8 vCPUs (AMD EPYC).", "search for a cluster's structures on the learned potential PET-OMat-S v1.0.0 (101 atoms): 633 s on 8 vCPUs (AMD EPYC).", "PBEsol points of a first look at a cluster, in the DFT code, 6 runs (101 atoms): 10 to 17 s each on one H100.", "PBEsol points of a first look at a cluster (first steps chosen on PET-OMat-S v1.0.0, corrected to them), in the DFT code, 8 runs (101 atoms): 17 to 21 s each on one H100.", "PBEsol points of a first look at a cluster (first steps chosen on PET-MAD-S v1.6.0, corrected to them), in the DFT code, 3 runs (101 atoms): 18 to 23 s each on one H100.", "PBEsol points that relax a cluster (first steps chosen on PET-OMat-S v1.0.0, corrected to them), in the DFT code, 2 runs (101 atoms): 20 to 22 s each on one H100.", "PBEsol points that relax a cluster (first steps chosen on PET-MAD-S v1.6.0, corrected to them), in the DFT code, 2 runs (101 atoms): 22 to 86 s each on one H100.", "PBEsol points that relax a cluster, in the DFT code, 2 runs (101 atoms): 9 to 11 s each on one H100.", "PBEsol points that relax a cluster, with the search for lower states (first steps chosen on PET-OMat-S v1.0.0, corrected to them), in the DFT code, 2 runs (101 atoms): 41 to 46 s each on one H100.", "r²SCAN+rVV10 points that relax a cluster, with the search for lower states (first steps chosen on PET-OMat-S v1.0.0, corrected to them), in the DFT code, 2 runs (101 atoms): 74 to 76 s each on one H100.", "RPBE points that relax a cluster, with the search for lower states (first steps chosen on PET-OMat-S v1.0.0, corrected to them), in the DFT code, 2 runs (101 atoms): 53 to 55 s each on one H100.", "PBEsol single points of a cluster lifted off its slab, with the search for lower states, in the DFT code, 2 runs (5 atoms): 8 to 9 s each on one H100."]}